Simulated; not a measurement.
{"material": "Pm-3m LiTl(110) on F-43m InP(110)", "family": "metals on semiconductors and insulators", "design": {"substrate": "InP", "film": "LiTl", "fit": 1}, "method": "One abrupt interface between two stoichiometric slabs in vacuum, at 0 K, with the film strained to the substrate. Indices are on the axes of each space group's standard setting. Each crystal was relaxed beforehand in r²SCAN+rVV10 in VASP. The learned potential PET-MAD ranked its faces and endings, and with D3 chose the arrangement, and but for magnetic metals and some other magnets set the film's thinning and inner displacements and each slab's far face, which DFT holds as they are. r²SCAN+rVV10 in our DFT code (PAW, 480 eV, dipole correction) relaxed up to 6 Å on each side of the interface, and the same atoms of each slab alone, for up to three pairs of endings. The values are those of the pair with the highest work of separation less the cost of its two cuts, which is the potential's less what the bare slabs gain in DFT. Band edges are those of the unstrained bulk crystals in HSE06, plus any spin–orbit shift from r²SCAN in VASP, lined up by the atoms' potentials in each slab's middle, and followed to the interface along any field there.", "check_against_measurements": {"summary": "The barriers were compared with published measurements on 249 pairs, whatever face was measured and with a pair's two barriers related by its measured gap, and were 0.45 eV off for electrons and 0.53 for holes (root mean square), with the largest misses on wide gaps. Their differences between two substrates under one metal beat predicting none, though for electrons only narrowly without the gaps of over 5 eV, but those between two metals on one substrate didn't: they were 0.44 eV off against 0.38, though 70% of those measured at 0.2 eV or more had the right sign. The works were compared with those of 62 pairs, mostly from liquid drops on ceramics or glass and then raised by 28% (the median by which the solid metals' calculated surface energies exceed their liquids' measured surface tensions), and were 0.76 J/m² too high on average, most of all on nitrides, SiC and diamond, and their differences were worse than predicting none (1.04 against 0.54 J/m²). The dipole is unchecked. Where two metals' barriers were calculated to differ by 0.65 eV or more, the measured difference was typically a third of that, so a ranking of metals is the calculation's, and may not hold in real contacts. The 25 electron barriers that were calculated at 0.6 eV or less, with 1.5 eV or more for holes, were 0.5 eV too low on average. About a fifth of the library was added after this comparison: most of its magnets, ordered alloys and semimetals, every crystal of over 24 atoms, and those with Pr, Nd or a noble gas. Eleven electron barriers with those metals, seven of them Cr's, were then 0.77 eV off, or 0.43 without Cr on BN, which was 2.2 eV too low. Three more were stopped unfinished.", "properties": {"electron barrier": {"bar": "missed, with an error in a change of substrate of 0.63 eV, against a bar of 0.40 and 1.31 for predicting no change", "least_change_taken_as_resolved": "0.65 eV"}, "hole barrier": {"bar": "missed, with an error in a change of substrate of 0.80 eV, against a bar of 0.40 and 1.71 for predicting no change", "least_change_taken_as_resolved": "0.8 eV"}}, "failed": {"a barrier's change between two metals on one substrate": "an error of 0.44 eV, against a bar of 0.40 and 0.38 for predicting no change", "work of separation": "an error in a change of 1.04 J/m², against a bar of 0.45 and 0.54 for predicting no change"}}, "known_limit": "Against measurements of liquid metals on crystals with a gap, this method's works of separation did worse than predicting no change. They are those of ideal, clean faces, and can be many times the measured ones, above all on diamond, SiC and nitrides. Our DFT code often warns that a k-mesh, which is shifted off Γ, lacks the crystal's symmetry. For 107 bulk crystals with that warning, the HSE06 gaps were within 0.1 eV of VASP's. Its effect on the slabs is untested.", "warnings": ["Nothing tests how far the two crystals would react in time, or whether this interface could be grown. Other faces, endings or oxygen contents can give very different values."], "substrate": {"formula": "InP", "space_group": "F-43m", "lattice_lengths_A": [5.886, 5.886, 5.886], "face": "(110)", "cells_in_the_ending": 1, "outer_planes_before_relaxing": "InP, InP at 2.1 Å", "on_the_relaxed_bare_face": "each element's outermost atom lies at a depth of 0.0 Å for P and 0.7 Å for In", "hse06_gap_eV": 1.38, "r2scan_rvv10_gap_without_spin_orbit_coupling_eV": 1.06, "spin_orbit_coupling_included": true, "bare_ionisation_energy_eV": 5.61, "bare_electron_affinity_eV": 4.23}, "film": {"formula": "LiTl", "space_group": "Pm-3m", "lattice_lengths_A": [3.43, 3.43, 3.43], "face": "(110)", "cells_in_the_ending": 1, "outer_planes_before_relaxing": "LiTl, LiTl at 2.4 Å", "on_the_relaxed_bare_face": "each element's outermost atom lies at a depth of 0.0 Å for Li and 0.1 Å for Tl", "note": "The lattice lengths are the unstrained crystal's, and the bare levels the strained film's.", "bare_work_function_eV": 3.68}, "fit": "3 cells of LiTl(110) on 2 of InP(110), with [1-11] along [001], in 49.0 Å² and 74 atoms; the film is strained by −0.9% and −0.9% in the plane and +0.6% along its normal", "values": {"electron_barrier_eV": 0.43, "hole_barrier_eV": 0.95, "work_of_separation_J_per_m2": 1.03, "shortest_distance_across_A": 2.52, "interface_dipole_eV": -0.98}, "standard_errors": {}, "definitions": {"electron_barrier_eV": "The substrate's conduction edge less the Fermi level.", "hole_barrier_eV": "The Fermi level less the substrate's valence edge.", "work_of_separation_J_per_m2": "The energy to part the interface into two relaxed slabs, with the film still strained.", "shortest_distance_across_A": "The shortest distance between an atom of the substrate and one of the film.", "interface_dipole_eV": "How far joining raises the film's levels against the substrate's, from where a common vacuum level puts them."}, "search": ["the learned potential PET-MAD, with D3's dispersion, relaxed 32 placings, and has a work of separation of 1.03 J/m² for this one", "InP ends, before relaxing and in one cell of its face, in InP, InP at 2.1 Å", "LiTl ends, before relaxing and in one cell of its face, in LiTl, LiTl at 2.4 Å"], "other_endings": [], "bonding": "shortest distance across 2.52 Å (Li–P, the film's atom first); contacts within 1.17 times their covalent radii and 0.7 Å of both atoms' shortest: Li–P 8.2 per nm² at 2.52–2.70 Å, Li–In 4.1 per nm² at 2.84–2.88 Å, Tl–In 4.1 per nm² at 2.92–3.10 Å", "structure": {"cell_A": [[0.0, 5.886, 0.0], [-8.324, 0.0, 0.0], [0.0, 0.0, 48.0]], "symbols": "In P In P In P In P In P In P In P In P In P In P In P In P In P In P In P In P In P In P In P In P In P In P Li Tl Li Tl Li Tl Li Tl Li Tl Li Tl Li Tl Li Tl Li Tl Li Tl Li Tl Li Tl Li Tl Li Tl Li Tl", "substrate_atoms": 44, "positions_from_the_learned_potential_A": [[-4.16, 5.47, 8.03], [-2.08, 4.23, 7.37], [-2.08, 2.93, 9.59], [-4.16, 1.47, 9.69], [-4.16, 5.87, 11.79], [-2.08, 4.38, 11.73], [-2.08, 2.94, 13.83], [-4.16, 1.47, 13.83], [-4.16, 0.0, 15.91], [-2.08, 4.41, 15.91], [-2.08, 2.94, 18.0], [-4.16, 1.47, 18.0], [-4.16, 0.0, 20.08], [-2.08, 4.41, 20.08], [-2.08, 2.94, 22.16], [-4.16, 1.47, 22.16], [-4.18, 5.87, 24.22], [-2.08, 4.42, 24.23], [-2.07, 2.94, 26.29], [-4.17, 1.5, 26.27], [-4.11, 0.07, 28.33], [-2.12, 4.27, 28.44], [-0.0, 5.47, 8.03], [-6.24, 4.23, 7.37], [-6.24, 2.93, 9.59], [-8.32, 1.47, 9.69], [-8.32, 5.87, 11.79], [-6.24, 4.38, 11.73], [-6.24, 2.94, 13.83], [0.0, 1.47, 13.83], [0.0, 0.0, 15.91], [-6.24, 4.41, 15.91], [-6.24, 2.94, 18.0], [0.0, 1.47, 18.0], [0.0, 0.0, 20.08], [-6.24, 4.41, 20.08], [-6.24, 2.94, 22.16], [0.0, 1.47, 22.16], [-8.31, 5.88, 24.23], [-6.25, 4.4, 24.26], [-6.27, 2.96, 26.37], [-0.0, 1.45, 26.33], [-0.01, 5.88, 28.43], [-6.19, 4.37, 28.51], [-4.0, 4.03, 40.63], [-4.0, 1.09, 40.52], [-2.61, 0.11, 38.05], [-5.38, 5.02, 38.24], [-3.99, 4.04, 35.74], [-3.99, 1.1, 35.74], [-2.68, 0.11, 33.47], [-5.35, 5.02, 33.22], [-4.15, 3.83, 30.19], [-4.09, 1.07, 31.08], [-6.78, 0.11, 40.63], [-6.78, 3.05, 40.52], [-5.39, 2.08, 38.05], [-8.16, 1.1, 38.24], [-6.77, 0.12, 35.74], [-6.77, 3.06, 35.74], [-5.39, 2.16, 33.3], [-8.12, 1.08, 33.41], [-6.69, 5.43, 30.76], [-7.02, 2.43, 30.58], [-1.23, 2.07, 40.63], [-1.23, 5.01, 40.52], [-8.16, 4.04, 38.05], [-2.61, 3.06, 38.24], [-1.22, 2.08, 35.74], [-1.22, 5.02, 35.74], [-8.08, 3.98, 33.23], [-2.54, 3.02, 33.06], [-1.58, 2.36, 29.98], [-1.33, 5.35, 31.14]], "relaxed_positions_A": [[-4.16, 5.47, 8.03], [-2.08, 4.23, 7.37], [-2.08, 2.93, 9.59], [-4.16, 1.47, 9.69], [-4.16, 5.87, 11.79], [-2.08, 4.38, 11.73], [-2.08, 2.94, 13.83], [-4.16, 1.47, 13.83], [-4.16, 0.0, 15.91], [-2.08, 4.41, 15.91], [-2.08, 2.94, 18.0], [-4.16, 1.47, 18.0], [-4.16, 0.0, 20.08], [-2.08, 4.41, 20.08], [-2.08, 2.94, 22.16], [-4.16, 1.47, 22.16], [-4.18, 5.86, 24.22], [-2.08, 4.43, 24.23], [-2.08, 2.95, 26.29], [-4.18, 1.5, 26.26], [-4.11, 0.1, 28.35], [-2.12, 4.28, 28.44], [-0.0, 5.47, 8.03], [-6.24, 4.23, 7.37], [-6.24, 2.93, 9.59], [-8.32, 1.47, 9.69], [-8.32, 5.87, 11.79], [-6.24, 4.38, 11.73], [-6.24, 2.94, 13.83], [0.0, 1.47, 13.83], [0.0, 0.0, 15.91], [-6.24, 4.41, 15.91], [-6.24, 2.94, 18.0], [0.0, 1.47, 18.0], [0.0, 0.0, 20.08], [-6.24, 4.41, 20.08], [-6.24, 2.94, 22.16], [0.0, 1.47, 22.16], [-8.32, 5.89, 24.24], [-6.26, 4.39, 24.26], [-6.27, 2.96, 26.38], [-0.01, 1.45, 26.34], [-0.01, 5.87, 28.44], [-6.19, 4.37, 28.52], [-4.01, 4.04, 40.68], [-4.0, 1.09, 40.57], [-2.61, 0.12, 38.1], [-5.39, 5.02, 38.29], [-4.0, 4.04, 35.79], [-4.0, 1.1, 35.79], [-2.71, 0.05, 33.51], [-5.41, 5.1, 33.29], [-4.13, 3.82, 30.18], [-4.05, 1.07, 31.1], [-6.78, 0.11, 40.68], [-6.78, 3.05, 40.57], [-5.39, 2.08, 38.1], [-8.16, 1.1, 38.29], [-6.77, 0.12, 35.79], [-6.77, 3.06, 35.79], [-5.4, 2.18, 33.31], [-8.14, 1.06, 33.53], [-6.66, 5.49, 30.75], [-6.99, 2.49, 30.67], [-1.23, 2.07, 40.68], [-1.23, 5.01, 40.57], [-8.16, 4.04, 38.1], [-2.61, 3.06, 38.29], [-1.22, 2.08, 35.79], [-1.22, 5.02, 35.79], [-8.08, 3.97, 33.23], [-2.51, 2.94, 33.11], [-1.54, 2.36, 29.96], [-1.3, 5.34, 31.2]], "largest_force_eV_per_A": 0.02}, "run_times": ["structure search with the learned potential PET-MAD and D3 (74 atoms): 144 s on 16 vCPUs (AMD EPYC).", "r²SCAN+rVV10 potentials and edges of a bulk crystal in our DFT code (2 atoms): 13 s on 16 vCPUs (Intel Xeon).", "HSE06 band edges of a bulk crystal in our DFT code (2 atoms): 19 s on 16 vCPUs (Intel Xeon).", "r²SCAN+rVV10 relaxation of a slab in our DFT code, 3 runs (30 to 74 atoms): 27 to 98 s each on 16 vCPUs (AMD EPYC, Intel Xeon).", "r²SCAN+rVV10 single point of a slab in our DFT code, 3 runs (30 to 74 atoms): 31 to 141 s each on 16 vCPUs (AMD EPYC, Intel Xeon)."]}